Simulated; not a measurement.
{"reaction": "MoCl4 + H2O → MoH(OH)Cl4", "what": "Oxidative addition in the gas: the metal inserts into the O–H bond of H2O.", "about": "One reaction of two uncharged molecules in the gas. The first is a precursor for atomic layer or chemical vapour deposition, a fragment of one or the product of its earlier exchanges, and the other a co-reactant, etchant, by-product or radical that it may meet. Such reactions run where doses overlap, and are only analogues of those on a surface. The reaction was listed by rule, so the same pair may react faster in another way, and its molecules may never have been made. Each is taken as a monomer, though some, such as BH3 and many of Al's, dimerise. Formulas show which atoms are joined, and no multiple bonds.", "method": {"program": "PySCF 2.15.1, in Gaussian basis sets with density fitting. Elements beyond Kr have scalar-relativistic core potentials, and lighter ones no relativity.", "search": "The learned potential OrbMol-v2 searched each molecule's shapes, conformers and spins. It sought the path from random guesses with the bonds half made, and by drawing the free molecules together, and followed each saddle down on both sides. Isomers of one complex are taken to interconvert freely.", "structures": "The lowest few forms of each molecule and the lowest path's saddles were relaxed in ωB97X-D3(BJ), in def2-TZVP with def2-SVP on C and H. So were that path's intermediates, and the reactants' complex and the deepest one where the potential binds them by over 34 kJ/mol, in one whole spin. That functional also gave the harmonic vibrations (by finite differences), the dipoles, the Mayer bond orders and the Hirshfeld charges, whose free atoms are spherical, spin-restricted Hartree–Fock ones.", "energies": "Single points on those structures in def2-TZVPD, with no counterpoise correction. ωB97M-V is the main method, and each molecule has the spin that is lowest in it. Open shells are unrestricted, and so is a singlet saddle, pair's complex or molecule with a partly filled d shell, where ωB97X-D3(BJ) finds that lower. Those states were tested for stability only in that functional, from which the others start. The d⁰ molecules of Cr, Ru and Os were tested too, unless a doubt says otherwise, but are taken as open shells only where all four functionals prefer that by 8 kJ/mol or more, since exact exchange favours it. Other singlet molecules are restricted and untested. r²SCAN has no exact exchange, and usually puts barriers too low. Spin–orbit coupling is left out, but for the levels of free O, OH and halogen atoms, which are from separate first-order PBE0 runs in our DFT code.", "CCSD(T)": "On restricted Hartree–Fock orbitals with a frozen core, in def2-TZVPP, plus MP2's change on going to def2-QZVPP. It isn't extrapolated to a complete basis. Transition metals' outer s and p shells, and the d shells of Ga to Br and In to I, are correlated in these valence bases with no counterpoise correction, which overbinds their saddles and complexes (by up to 26 kJ/mol, or 39%, in a few tests in MP2).", "thermal_terms": "Ideal gases at 1 bar, of rigid rotors with unscaled harmonic vibrations, each in one conformer. The entropy of modes under about 100 cm⁻¹ is damped by Grimme's formula. All the methods share these terms.", "rates": "Transition-state theory from the free reactants over each saddle, with Eckart's tunnelling. That is in series with their meeting, as hard spheres 5 Å across, and with the products' parting, by detailed balance with such a meeting (or for a single product, with its falling apart at kT/h). They're forward rates, in the limit of high pressure, with any complex in a steady state. An error of 10 kJ/mol changes one eightfold at 300 °C. The shared entropies' error can be tenfold too, and isn't in the spread."}, "known_errors": ["Against measurements on small molecules, ωB97M-V missed three of our five marks. Its reaction enthalpies are off by 7 kJ/mol on average (8%) in 27 cases with no transition metal, which passed, and by 20 (24%) in 14 with one, which missed. Its 16 rates of abstraction are off threefold on average, which passed. Its 12 other rates are off twentyfold, and their changes between like cases by 106%, which missed. The worst are its only two of transition metals: Ti(NMe2)4 with NH3 is ten million times too slow, for no known reason, and Fe(CO)4 with H2, which changes spin, 20,000 times too fast. Its 20 activation energies are off by 7 kJ/mol (42%), which missed. In that order CCSD(T), which lacks that Ti case, is off by 6%, 16%, elevenfold, eightfold and 21%. Four more cases have no calculated rate. Nearly all the rates are of silanes and germanes, and none is of Mo, W, Ru, Rh or Ir, nor of an exchange between centres, a silylation, an addition to an oxo or a transfer of O.", "In 47 random cases with a rate, most of them small, a separate search from other random starts gave one over ten times higher in 1 (2%), by 300,000 times, and over ten times lower in 2.", "DFT refines only the potential's lowest saddle for a stage, unless that fails. "], "molecules": {"MoCl4": {"spin": "triplet", "other_spins_over_it_kJ_mol": {"singlet, as one determinant that mixes spins (⟨S²⟩ is 1.00 in ωB97M-V), so the pure spin's gap can be twice this": {"ωB97M-V": 33.9, "PW6B95-D3(BJ)": 32.3, "PBE0-D3(BJ)": 35.2, "r²SCAN-D4": 42.2}}, "charges_e": ["Mo +0.61"], "dipole_D": 0.01, "symmetry_number": 12}, "H2O": {"spin": "singlet", "reacting_bonds": ["O–H 0.96 Å, order 1.00"], "dipole_D": 2.05, "symmetry_number": 2}, "MoH(OH)Cl4": {"spin": "singlet", "reacting_bonds": ["Mo–O 1.83 Å, order 1.23", "Mo–H 1.62 Å, order 0.83"], "charges_e": ["Mo +0.71"], "dipole_D": 0.21, "symmetry_number": 1}}, "the_parted_bond_in_the_product": "O–H 3.17 Å, order 0.00", "reaction_enthalpy_at_298_K_kJ_mol": {"ωB97M-V": 135.4, "PW6B95-D3(BJ)": 115.3, "PBE0-D3(BJ)": 112.3, "r²SCAN-D4": 71.1, "CCSD(T)": 104.4, "range": "64.3 kJ/mol, 60% of their mean size", "signs": "agree"}, "of_which_zero_point_kJ_mol": 6.5, "reaction_entropy_at_298_K_J_mol_K": -161.0, "ωB97M-V_reaction_free_energy_at_1_bar_kJ_mol": {"100 °C": 195.2, "200 °C": 210.9, "300 °C": 226.4, "400 °C": 241.6}, "paths": [{"whole_spin": "singlet", "tries": 192, "path": "The lowest found. A lower one may exist.", "stages": [{"saddle_between": "the reactants' complex and the product, by descents in DFT", "imaginary_mode_cm-1": "1147i", "enthalpy_over_the_free_reactants_at_298_K_kJ_mol": {"ωB97M-V": 220.2, "PW6B95-D3(BJ)": 205.1, "PBE0-D3(BJ)": 203.9, "r²SCAN-D4": 170.0, "CCSD(T)": 193.2, "range": "50.2 kJ/mol, 25% of their mean size", "signs": "agree"}, "of_which_zero_point_kJ_mol": 1.1, "entropy_at_298_K_J_mol_K": -153.2, "parting": ["O–H 1.43 Å, order 0.31"], "forming": ["Mo–O 2.05 Å, order 0.72", "Mo–H 1.64 Å, order 0.62"], "charge_on_the_first_reactants_atoms_e": 0.06, "structure_Å": "Mo 0.00 0.00 0.00; Cl -1.56 -0.41 -1.50; Cl 0.68 -2.01 0.70; Cl 0.88 2.06 0.50; Cl -1.41 0.38 1.73; O 1.76 -0.22 -1.02; H 0.67 0.65 -1.35; H 2.32 0.54 -1.25"}]}, {"whole_spin": "triplet", "tries": 216, "path": "The lowest found. A lower one may exist.", "another_search": "Those tries were in two searches, of which the other found no path.", "stages": [{"saddle_between": "the reactants' complex and the product, by descents in DFT", "imaginary_mode_cm-1": "206i", "enthalpy_over_the_free_reactants_at_298_K_kJ_mol": {"ωB97M-V": 292.1, "PW6B95-D3(BJ)": 273.6, "PBE0-D3(BJ)": 272.7, "r²SCAN-D4": 240.3, "CCSD(T)": 286.4, "range": "51.8 kJ/mol, 19% of their mean size", "signs": "agree"}, "of_which_zero_point_kJ_mol": -1.9, "entropy_at_298_K_J_mol_K": -141.3, "parting": ["O–H 2.08 Å, order 0.04"], "forming": ["Mo–O 2.12 Å, order 0.53", "Mo–H 1.65 Å, order 0.86"], "other_bonds_between_the_two": ["Cl–O 2.48 Å, order 0.19"], "charge_on_the_first_reactants_atoms_e": -0.06, "spin_on_them": 1.22, "structure_Å": "Mo 0.00 0.00 0.00; Cl 2.01 0.46 -1.00; Cl -1.06 -1.21 1.58; Cl -0.77 -1.19 -1.73; Cl -1.12 1.98 -0.24; O 0.53 1.39 1.51; H 1.18 -0.52 1.04; H 1.23 1.98 1.16"}], "lowest_complexes_found": [{"what": "the reactants' complex", "enthalpy_over_the_free_reactants_at_298_K_kJ_mol": {"ωB97M-V": -64.9, "PW6B95-D3(BJ)": -57.5, "PBE0-D3(BJ)": -58.8, "r²SCAN-D4": -60.6, "range": "7.4 kJ/mol, 12% of their mean size", "signs": "agree"}, "entropy_at_298_K_J_mol_K": -127.7, "parting": ["O–H 0.97 Å, order 0.95"], "forming": ["Mo–O 2.29 Å, order 0.32", "Mo–H 2.78 Å, order 0.00"], "charge_on_the_first_reactants_atoms_e": -0.18, "spin_on_them": 1.97}]}], "rates": {"whole_spin": "singlet", "°C": [100, 200, 300, 400], "log10_rate_constant_cm3_per_molecule_and_s": {"ωB97M-V": [-44.8, -38.2, -33.9, -30.7], "PW6B95-D3(BJ)": [-42.7, -36.5, -32.5, -29.6], "PBE0-D3(BJ)": [-42.5, -36.4, -32.4, -29.5], "r²SCAN-D4": [-37.8, -32.7, -29.3, -26.8], "CCSD(T)": [-41.0, -35.2, -31.4, -28.6], "range": [7.0, 5.5, 4.6, 3.9]}, "ωB97M-V_log10_chance_per_collision": [-35.5, -29.0, -24.7, -21.6], "ωB97M-V_limited_at_300_°C_by": "a saddle", "ωB97M-V_tunnelling_factor_at_the_highest_saddle": [2.6, 1.8, 1.5, 1.3]}, "doubts": ["A single product has to lose its energy in collisions, so at a reactor's low pressure the rate can be far lower, or the product may fall apart in another way.", "Some of these results are doubtful; see the notes after them."], "notes_on_the_results": {"doubts": ["The rate is the singlet path's, which the reactants in their lowest spins can reach only by a change of spin. That crossing wasn't calculated, and can make it far slower.", "The triplet path, which the reactants enter with no crossing, gives a log10 rate constant of -40.0 at 300 °C in ωB97M-V, which is what would remain if they never crossed on the way in.", "The product's values are for its lowest isomer, whose new ligands are 134° apart. The path may end in a higher isomer that has them side by side, and no way between the two was sought."]}, "run_times": ["search over shapes, conformers and spins, with the learned potential OrbMol-v2, 3 runs (3 to 8 atoms): 13 to 45 s each on 4 vCPUs (AMD EPYC, Intel Xeon).", "ωB97X-D3(BJ) relaxations and vibrations, and single points in four functionals, in PySCF (5 atoms): 1,090 s on 16 vCPUs (AMD EPYC).", "ωB97X-D3(BJ) relaxations and vibrations, and single points in four functionals, in PySCF (3 atoms): 18 s on 4 vCPUs (AMD EPYC).", "ωB97X-D3(BJ) relaxations and vibrations, and single points in four functionals, in PySCF (8 atoms): 1,166 s on 8 vCPUs (AMD EPYC).", "search for a reaction's path, with the learned potential OrbMol-v2, 4 runs (8 atoms): 165 to 248 s each on 16 vCPUs (AMD EPYC, Intel Xeon).", "ωB97X-D3(BJ) saddle search and vibrations, and single points in four functionals, in PySCF, 2 runs (8 atoms): 1,537 to 1,847 s each on 8 vCPUs (Intel Xeon).", "CCSD(T) in a triple-zeta basis, and MP2 in that and a quadruple-zeta one, in PySCF, 4 runs (5 to 8 atoms): 1,034 to 8,454 s each on 16 vCPUs (AMD EPYC, Intel Xeon).", "ωB97X-D3(BJ) relaxation of a complex, its vibrations, and single points in four functionals, in PySCF, 2 runs (8 atoms): 929 to 962 s each on 8 vCPUs (AMD EPYC, Intel Xeon).", "CCSD(T) in a triple-zeta basis, and MP2 in that and a quadruple-zeta one, in PySCF (3 atoms): 5 s on 4 vCPUs (AMD EPYC)."]}